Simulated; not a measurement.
{"reaction": "NbI5 + H2O2 → Nb(OOH)I4 + HI", "what": "Protolysis in the gas: the OOH of H2O2 takes the place of I on Nb, and that leaves with its H.", "about": "One reaction of two uncharged molecules in the gas. The first is a precursor for atomic layer or chemical vapour deposition, a fragment of one or the product of its earlier exchanges, and the other a co-reactant, etchant, by-product or radical that it may meet. Such reactions run where doses overlap, and are only analogues of those on a surface. The reaction was listed by rule, so the same pair may react faster in another way, and its molecules may never have been made. Each is taken as a monomer, though some, such as BH3 and many of Al's, dimerise. Formulas show which atoms are joined, and no multiple bonds.", "method": {"program": "PySCF 2.15.1, in Gaussian basis sets with density fitting. Elements beyond Kr have scalar-relativistic core potentials, and lighter ones no relativity.", "search": "The learned potential OrbMol-v2 searched each molecule's shapes, conformers and spins. It sought the path from random guesses with the bonds half made, and by drawing the free molecules together, and followed each saddle down on both sides. Isomers of one complex are taken to interconvert freely.", "structures": "The lowest few forms of each molecule and the lowest path's saddles were relaxed in ωB97X-D3(BJ), in def2-TZVP with def2-SVP on C and H. So were that path's intermediates, and the reactants' complex and the deepest one where the potential binds them by over 34 kJ/mol, in one whole spin. That functional also gave the harmonic vibrations (by finite differences), the dipoles, the Mayer bond orders and the Hirshfeld charges, whose free atoms are spherical, spin-restricted Hartree–Fock ones.", "energies": "Single points on those structures in def2-TZVPD, with no counterpoise correction. ωB97M-V is the main method, and each molecule has the spin that is lowest in it. Open shells are unrestricted, and so is a singlet saddle, pair's complex or molecule with a partly filled d shell, where ωB97X-D3(BJ) finds that lower. Those states were tested for stability only in that functional, from which the others start. The d⁰ molecules of Cr, Ru and Os were tested too, unless a doubt says otherwise, but are taken as open shells only where all four functionals prefer that by 8 kJ/mol or more, since exact exchange favours it. Other singlet molecules are restricted and untested. r²SCAN has no exact exchange, and usually puts barriers too low. Spin–orbit coupling is left out, but for the levels of free O, OH and halogen atoms, which are from separate first-order PBE0 runs in our DFT code.", "CCSD(T)": "On restricted Hartree–Fock orbitals with a frozen core, in def2-TZVPP, plus MP2's change on going to def2-QZVPP. It isn't extrapolated to a complete basis. Transition metals' outer s and p shells, and the d shells of Ga to Br and In to I, are correlated in these valence bases with no counterpoise correction, which overbinds their saddles and complexes (by up to 26 kJ/mol, or 39%, in a few tests in MP2).", "thermal_terms": "Ideal gases at 1 bar, of rigid rotors with unscaled harmonic vibrations, each in one conformer. The entropy of modes under about 100 cm⁻¹ is damped by Grimme's formula. All the methods share these terms."}, "known_errors": ["Against measurements on small molecules, ωB97M-V missed three of our five marks. Its reaction enthalpies are off by 7 kJ/mol on average (8%) in 27 cases with no transition metal, which passed, and by 20 (24%) in 14 with one, which missed. Its 16 rates of abstraction are off threefold on average, which passed. Its 12 other rates are off twentyfold, and their changes between like cases by 106%, which missed. The worst are its only two of transition metals: Ti(NMe2)4 with NH3 is ten million times too slow, for no known reason, and Fe(CO)4 with H2, which changes spin, 20,000 times too fast. Its 20 activation energies are off by 7 kJ/mol (42%), which missed. In that order CCSD(T), which lacks that Ti case, is off by 6%, 16%, elevenfold, eightfold and 21%. Four more cases have no calculated rate. Nearly all the rates are of silanes and germanes, and none is of Mo, W, Ru, Rh or Ir, nor of an exchange between centres, a silylation, an addition to an oxo or a transfer of O.", "In 47 random cases with a rate, most of them small, a separate search from other random starts gave one over ten times higher in 1 (2%), by 300,000 times, and over ten times lower in 2.", "DFT refines only the potential's lowest saddle for a stage, unless that fails. "], "molecules": {"NbI5": {"spin": "singlet", "reacting_bonds": ["Nb–I 2.60 Å, order 1.27"], "charges_e": ["Nb +0.46"], "dipole_D": 0.14, "symmetry_number": 6}, "H2O2": {"spin": "singlet", "reacting_bonds": ["H–O 0.97 Å, order 0.98"], "dipole_D": 1.85, "symmetry_number": 2}, "Nb(OOH)I4": {"spin": "singlet", "reacting_bonds": ["Nb–O 1.95 Å, order 0.94; summed over that group's 2 donor atoms, 1.35"], "charges_e": ["Nb +0.53"], "dipole_D": 2.04, "symmetry_number": 1}, "HI": {"spin": "singlet", "reacting_bonds": ["H–I 1.61 Å, order 0.99"], "dipole_D": 0.51, "symmetry_number": 1}}, "reaction_enthalpy_at_298_K_kJ_mol": {"ωB97M-V": -43.7, "PW6B95-D3(BJ)": -22.7, "PBE0-D3(BJ)": -21.5, "r²SCAN-D4": -45.2, "CCSD(T)": -30.5, "range": "23.7 kJ/mol, 72% of their mean size", "signs": "agree"}, "of_which_zero_point_kJ_mol": -8.7, "reaction_entropy_at_298_K_J_mol_K": -16.4, "ωB97M-V_reaction_free_energy_at_1_bar_kJ_mol": {"100 °C": -38.1, "200 °C": -37.3, "300 °C": -36.8, "400 °C": -36.6}, "paths": [{"whole_spin": "singlet", "tries": 64, "path": "The lowest found, which DFT didn't confirm whole, so it has no rate. A lower one may exist.", "stages": [{"no_way_in": "The potential has a fall into the products' complex, but in ωB97X-D3(BJ) that starts 94 kJ/mol above the free reactants in their lowest states, so it says nothing of their barrier."}], "lowest_complexes_found": [{"what": "the reactants' complex", "enthalpy_over_the_free_reactants_at_298_K_kJ_mol": {"ωB97M-V": -57.5, "PW6B95-D3(BJ)": -55.8, "PBE0-D3(BJ)": -52.4, "r²SCAN-D4": -54.3, "range": "5.1 kJ/mol, 9% of their mean size", "signs": "agree"}, "entropy_at_298_K_J_mol_K": -157.8, "parting": ["Nb–I 2.71 Å, order 1.12", "H–O 0.98 Å, order 0.92"], "forming": ["Nb–O 2.42 Å, order 0.30; summed over that group's 2 donor atoms, 0.33", "H–I 2.55 Å, order 0.09"], "charge_on_the_first_reactants_atoms_e": -0.07}]}], "run_times": ["search over shapes, conformers and spins, with the learned potential OrbMol-v2, 4 runs (2 to 8 atoms): 7 to 28 s each on 4 vCPUs (AMD EPYC, Intel Xeon).", "ωB97X-D3(BJ) relaxations and vibrations, and single points in four functionals, in PySCF (6 atoms): 2,190 s on 8 vCPUs (AMD EPYC).", "ωB97X-D3(BJ) relaxations and vibrations, and single points in four functionals, in PySCF, 2 runs (2 to 4 atoms): 11 to 23 s each on 4 vCPUs (AMD EPYC).", "ωB97X-D3(BJ) relaxations and vibrations, and single points in four functionals, in PySCF (8 atoms): 855 s on 16 vCPUs (AMD EPYC).", "search for a reaction's path, with the learned potential OrbMol-v2 (10 atoms): 201 s on 16 vCPUs (AMD EPYC).", "ωB97X-D3(BJ) single points along a path, in PySCF (10 atoms): 846 s on 16 vCPUs (AMD EPYC).", "ωB97X-D3(BJ) relaxation of a complex, its vibrations, and single points in four functionals, in PySCF (10 atoms): 1,357 s on 16 vCPUs (AMD EPYC).", "CCSD(T) in a triple-zeta basis, and MP2 in that and a quadruple-zeta one, in PySCF, 2 runs (6 to 8 atoms): 2,899 to 5,264 s each on 32 vCPUs (AMD EPYC, Intel Xeon).", "CCSD(T) in a triple-zeta basis, and MP2 in that and a quadruple-zeta one, in PySCF, 2 runs (2 to 4 atoms): 5 to 10 s each on 4 vCPUs (AMD EPYC)."]}